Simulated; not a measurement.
{"series": "The (11-23) twin boundary in WC type crystals", "what_changes": "the crystal", "about": "These values are gathered from the members' own records, and the series may have further members that aren't given here. A pair of members is compared in the methods that have both. The methods disagree on it if two put it in opposite orders, each by more than any stated margin, and it's otherwise too close to tell if one is within that margin. Signs are counted likewise. A percentage is null where the mean size is within the margin. Agreement between methods doesn't show that they're right.", "quantities": [{"quantity": "the boundary's energy, in J/m²", "methods_and_checks": ["DFT at 0 K in the DFT code, on the lowest form that a search with potentials found, but for any that was set aside. r²SCAN relaxed it, and PBEsol and RPBE are single points, scaled to their own bulk volumes. The boundary has the crystal's own composition. The parted faces keep the boundary's repeat, with no larger reconstruction, and may keep part of the boundary. A larger repeat or a further search may find a weaker cut. Our energies of conducting compounds' boundaries have no lab check, as we found no usable measurement."], "members": [{"member": "MoP", "r²SCAN": 1.92, "PBEsol": 1.894, "RPBE": 1.693}, {"member": "TaN", "r²SCAN": 2.847, "PBEsol": 2.996, "RPBE": 2.358}, {"member": "WC", "r²SCAN": 4.073, "PBEsol": 4.058, "RPBE": 3.737}], "agreement": {"margin": 0.02, "all methods": {"on_each_member's_sign": {"agree": 3, "disagree": 0}, "on_each_pair's_order": {"agree": 3, "disagree": 0}}, "PBEsol against r²SCAN": {"on_each_member's_sign": {"agree": 3, "disagree": 0}, "on_each_pair's_order": {"agree": 3, "disagree": 0}, "mean_difference": 0.036, "mean_absolute_difference_as_percent_of_the_mean_size": 2.1, "mean_absolute_difference_in_changes_between_members_as_percent_of_their_mean_size": 8.1}, "RPBE against r²SCAN": {"on_each_member's_sign": {"agree": 3, "disagree": 0}, "on_each_pair's_order": {"agree": 3, "disagree": 0}, "mean_difference": -0.351, "mean_absolute_difference_as_percent_of_the_mean_size": 11.9, "mean_absolute_difference_in_changes_between_members_as_percent_of_their_mean_size": 12.2}}}, {"quantity": "the work of separation, in J/m²", "methods_and_checks": ["DFT at 0 K in the DFT code, on the lowest form that a search with potentials found, but for any that was set aside. r²SCAN relaxed it, and PBEsol and RPBE are single points, scaled to their own bulk volumes. The boundary has the crystal's own composition. The parted faces keep the boundary's repeat, with no larger reconstruction, and may keep part of the boundary. A larger repeat or a further search may find a weaker cut. Our energies of conducting compounds' boundaries have no lab check, as we found no usable measurement."], "members": [{"member": "MoP", "r²SCAN": 3.1, "PBEsol": 3.62, "RPBE": 2.64}, {"member": "TaN", "r²SCAN": 3.9, "PBEsol": 4.08, "RPBE": 3.12}, {"member": "WC", "r²SCAN": 4.98, "PBEsol": 5.44, "RPBE": 4.23}], "agreement": {"margin": 0.04, "all methods": {"on_each_member's_sign": {"agree": 3, "disagree": 0}, "on_each_pair's_order": {"agree": 3, "disagree": 0}}, "PBEsol against r²SCAN": {"on_each_member's_sign": {"agree": 3, "disagree": 0}, "on_each_pair's_order": {"agree": 3, "disagree": 0}, "mean_difference": 0.387, "mean_absolute_difference_as_percent_of_the_mean_size": 9.7, "mean_absolute_difference_in_changes_between_members_as_percent_of_their_mean_size": 18.1}, "RPBE against r²SCAN": {"on_each_member's_sign": {"agree": 3, "disagree": 0}, "on_each_pair's_order": {"agree": 3, "disagree": 0}, "mean_difference": -0.663, "mean_absolute_difference_as_percent_of_the_mean_size": 16.6, "mean_absolute_difference_in_changes_between_members_as_percent_of_their_mean_size": 17.0}}}, {"quantity": "the excess volume, in Å³/Å²", "methods_and_checks": ["DFT at 0 K in the DFT code, on the lowest form that a search with potentials found, but for any that was set aside. r²SCAN relaxed it, and PBEsol and RPBE are single points, scaled to their own bulk volumes. The boundary has the crystal's own composition. The parted faces keep the boundary's repeat, with no larger reconstruction, and may keep part of the boundary. A larger repeat or a further search may find a weaker cut. Our energies of conducting compounds' boundaries have no lab check, as we found no usable measurement."], "members": [{"member": "MoP", "r²SCAN": 0.34}, {"member": "TaN", "r²SCAN": 0.75}, {"member": "WC", "r²SCAN": 0.26}]}]}